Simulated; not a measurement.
{"material": "P6₃/mmc Ti₂InN(10-10) on I-42m Cu₂CdSnTe₄(101)", "family": "metals on semiconductors and insulators", "design": {"substrate": "Cu2CdSnTe4", "film": "Ti2InN", "fit": 1}, "method": "One abrupt interface between two stoichiometric slabs in vacuum, at 0 K, with the film strained to the substrate. Indices are on the axes of each space group's standard setting. Each crystal was relaxed beforehand in r²SCAN+rVV10 in VASP. The learned potential PET-MAD ranked its faces and endings, and with D3 chose the arrangement, and but for magnetic metals and some other magnets set the film's thinning and inner displacements and each slab's far face, which DFT holds as they are. r²SCAN+rVV10 in our DFT code (PAW, 480 eV, dipole correction) relaxed up to 6 Å on each side of the interface, and the same atoms of each slab alone, for up to three pairs of endings. The values are those of the pair with the highest work of separation less the cost of its two cuts, which is the potential's less what the bare slabs gain in DFT. Band edges are those of the unstrained bulk crystals in HSE06, plus any spin–orbit shift from r²SCAN in VASP, lined up by the atoms' potentials in each slab's middle, and followed to the interface along any field there.", "check_against_measurements": {"summary": "The barriers were compared with published measurements on 249 pairs, whatever face was measured and with a pair's two barriers related by its measured gap, and were 0.45 eV off for electrons and 0.53 for holes (root mean square), with the largest misses on wide gaps. Their differences between two substrates under one metal beat predicting none, though for electrons only narrowly without the gaps of over 5 eV, but those between two metals on one substrate didn't: they were 0.44 eV off against 0.38, though 70% of those measured at 0.2 eV or more had the right sign. The works were compared with those of 62 pairs, mostly from liquid drops on ceramics or glass and then raised by 28% (the median by which the solid metals' calculated surface energies exceed their liquids' measured surface tensions), and were 0.76 J/m² too high on average, most of all on nitrides, SiC and diamond, and their differences were worse than predicting none (1.04 against 0.54 J/m²). The dipole is unchecked. Where two metals' barriers were calculated to differ by 0.65 eV or more, the measured difference was typically a third of that, so a ranking of metals is the calculation's, and may not hold in real contacts. The 25 electron barriers that were calculated at 0.6 eV or less, with 1.5 eV or more for holes, were 0.5 eV too low on average. About a fifth of the library was added after this comparison: most of its magnets, ordered alloys and semimetals, every crystal of over 24 atoms, and those with Pr, Nd or a noble gas. Eleven electron barriers with those metals, seven of them Cr's, were then 0.77 eV off, or 0.43 without Cr on BN, which was 2.2 eV too low. Three more were stopped unfinished.", "properties": {"electron barrier": {"bar": "missed, with an error in a change of substrate of 0.63 eV, against a bar of 0.40 and 1.31 for predicting no change", "least_change_taken_as_resolved": "0.65 eV"}, "hole barrier": {"bar": "missed, with an error in a change of substrate of 0.80 eV, against a bar of 0.40 and 1.71 for predicting no change", "least_change_taken_as_resolved": "0.8 eV"}}, "failed": {"a barrier's change between two metals on one substrate": "an error of 0.44 eV, against a bar of 0.40 and 0.38 for predicting no change", "work of separation": "an error in a change of 1.04 J/m², against a bar of 0.45 and 0.54 for predicting no change"}}, "known_limit": "Against measurements of liquid metals on crystals with a gap, this method's works of separation did worse than predicting no change. They are those of ideal, clean faces, and can be many times the measured ones, above all on diamond, SiC and nitrides. Our DFT code often warns that a k-mesh, which is shifted off Γ, lacks the crystal's symmetry. For 107 bulk crystals with that warning, the HSE06 gaps were within 0.1 eV of VASP's. Its effect on the slabs is untested.", "warnings": ["Spin–orbit coupling may close or invert Cu₂CdSnTe₄'s gap, which these edges don't allow for, so they may be out by a few tenths of an eV.", "Nothing tests how far the two crystals would react in time, or whether this interface could be grown. Other faces, endings or oxygen contents can give very different values."], "caution": "Some of these results are doubtful; see the notes after them.", "substrate": {"formula": "Cu2CdSnTe4", "space_group": "I-42m", "lattice_lengths_A": [6.214, 6.214, 12.35], "face": "(101)", "cells_in_the_ending": 1, "outer_planes_before_relaxing": "Te, Sn at 0.6 Å, Te at 1.2 Å, Cu at 2.0 Å", "on_the_relaxed_bare_face": "each element's outermost atom lies at a depth of 0.0 Å for Te, 1.0 Å for Sn, 1.8 Å for Cu and 3.3 Å for Cd", "hse06_gap_eV": 0.51, "r2scan_rvv10_gap_without_spin_orbit_coupling_eV": 0.17, "spin_orbit_coupling_included": true, "bare_ionisation_energy_eV": 5.12, "bare_electron_affinity_eV": 4.61}, "film": {"formula": "Ti2InN", "space_group": "P6_3/mmc", "lattice_lengths_A": [3.065, 3.065, 13.999], "face": "(10-10)", "cells_in_the_ending": 1, "outer_planes_before_relaxing": "In, Ti₂ at 0.9 Å, N₂ at 1.8 Å, Ti₂In at 2.7 Å", "on_the_relaxed_bare_face": "each element's outermost atom lies at a depth of 0.0 Å for In, 1.1 Å for Ti and 1.8 Å for N", "note": "The lattice lengths are the unstrained crystal's, and the bare levels the strained film's.", "bare_work_function_eV": 3.94}, "fit": "2 cells of Ti₂InN(10-10) on 2 of Cu₂CdSnTe₄(101), with [1-210] along [010], in 85.9 Å² and 144 atoms; the film is strained by +1.4% and −1.2% in the plane and +0.5% along its normal", "values": {"electron_barrier_eV": 0.32, "hole_barrier_eV": 0.2, "work_of_separation_J_per_m2": 1.36, "shortest_distance_across_A": 2.53, "interface_dipole_eV": -0.99}, "standard_errors": {"electron_barrier_eV": 0.2, "hole_barrier_eV": 0.2, "interface_dipole_eV": 0.2}, "definitions": {"electron_barrier_eV": "The substrate's conduction edge less the Fermi level.", "hole_barrier_eV": "The Fermi level less the substrate's valence edge.", "work_of_separation_J_per_m2": "The energy to part the interface into two relaxed slabs, with the film still strained.", "shortest_distance_across_A": "The shortest distance between an atom of the substrate and one of the film.", "interface_dipole_eV": "How far joining raises the film's levels against the substrate's, from where a common vacuum level puts them.", "standard_errors": "Rough allowances for tied endings, a field in a slab, charge in r²SCAN's bands or a semimetal's gap on the k-mesh. They aren't statistical, and leave out the method's own error."}, "search": ["the learned potential PET-MAD, with D3's dispersion, relaxed 32 placings of 2 pairs of endings, and has a work of separation of 1.52 J/m² for this one", "Cu₂CdSnTe₄ ends, before relaxing and in one cell of its face, in Te, Sn at 0.6 Å, Te at 1.2 Å, Cu at 2.0 Å", "Ti₂InN ends, before relaxing and in one cell of its face, in In, Ti₂ at 0.9 Å, N₂ at 1.8 Å, Ti₂In at 2.7 Å"], "other_endings": ["in the same DFT with Cu₂CdSnTe₄ ending in Cu, Te at 0.8 Å, Cd at 1.4 Å, Te at 2.0 Å, which ranks 0.40 J/m² behind: electron barrier 0.44 eV, hole barrier 0.07 eV, dipole −1.17 eV and work of separation 0.96 J/m², with a bare ionisation energy of 5.18 eV for Cu₂CdSnTe₄ and N–Cu nearest across (its joined cell's furthest atom, of Cu, moved 2.11 Å; less sure, for charge in r²SCAN's own bands, a rearranged joined cell, a rearranged bare slab and the start of a reaction or of mixing)"], "bonding": "shortest distance across 2.53 Å (In–Cu, the film's atom first); contacts within 1.17 times their covalent radii and 0.7 Å of both atoms' shortest: In–Cu 1.2 per nm² at 2.53 Å, In–Te 1.2 per nm² at 2.73 Å, Ti–Te 7.0 per nm² at 2.73–3.45 Å, Ti–Cu 2.3 per nm² at 2.81–2.88 Å, Ti–Sn 1.2 per nm² at 2.83 Å, In–Sn 1.2 per nm² at 3.19 Å", "structure": {"cell_A": [[6.214, 0.0, 0.0], [0.0, 13.825, 0.0], [0.0, 0.0, 50.4]], "symbols": "Cu Te Cd Te Cu Te Sn Te Cu Te Cd Te Cu Te Sn Te Cu Te Cd Te Cu Te Sn Te Cu Te Cd Te Cu Te Sn Te Cu Te Cd Te Cu Te Sn Te Cu Te Cd Te Cu Te Sn Te Cu Te Cd Te Cu Te Sn Te Cu Te Cd Te Cu Te Sn Te In Ti Ti N N Ti Ti In Ti Ti In N N Ti Ti In Ti Ti In N N Ti Ti In Ti Ti In N N Ti Ti In Ti Ti In N N Ti Ti In In Ti Ti N N Ti Ti In Ti Ti In N N Ti Ti In Ti Ti In N N Ti Ti In Ti Ti In N N Ti Ti In Ti Ti In N N Ti Ti In", "substrate_atoms": 64, "positions_from_the_learned_potential_A": [[3.39, 5.9, 8.1], [2.05, 0.39, 7.23], [0.6, 2.09, 8.79], [1.41, 4.84, 9.1], [5.99, 6.87, 9.63], [4.62, 1.74, 10.53], [3.13, 4.05, 11.15], [4.64, 6.31, 11.76], [0.0, 1.29, 12.54], [1.57, 3.18, 13.32], [0.0, 5.45, 13.93], [4.67, 0.81, 14.54], [3.11, 2.69, 15.31], [4.65, 4.58, 16.11], [3.11, 6.84, 16.7], [1.54, 2.19, 17.29], [0.0, 4.09, 18.09], [1.57, 5.97, 18.87], [3.11, 1.33, 19.48], [4.67, 3.6, 20.09], [3.11, 5.48, 20.86], [1.54, 0.46, 21.66], [0.0, 2.72, 22.25], [1.54, 4.98, 22.84], [0.0, 6.93, 23.65], [4.71, 1.8, 24.43], [3.09, 4.17, 24.96], [4.68, 6.37, 25.68], [0.15, 1.32, 26.45], [2.23, 2.81, 27.3], [5.59, 3.82, 27.1], [5.29, 0.58, 28.78], [0.28, 12.81, 8.1], [5.16, 7.3, 7.23], [3.71, 9.01, 8.79], [4.52, 11.76, 9.1], [2.88, 13.78, 9.63], [1.51, 8.65, 10.53], [0.03, 10.96, 11.15], [1.53, 13.22, 11.76], [3.11, 8.21, 12.54], [4.67, 10.09, 13.32], [3.11, 12.36, 13.93], [1.57, 7.72, 14.54], [0.0, 9.6, 15.31], [1.54, 11.5, 16.11], [0.0, 13.76, 16.7], [4.65, 9.1, 17.29], [3.11, 11.0, 18.09], [4.67, 12.88, 18.87], [0.0, 8.24, 19.48], [1.57, 10.51, 20.09], [0.0, 12.39, 20.86], [4.65, 7.38, 21.66], [3.11, 9.64, 22.25], [4.65, 11.9, 22.84], [3.07, 13.74, 23.7], [1.6, 8.81, 24.36], [0.02, 11.09, 25.09], [1.74, 13.19, 25.84], [3.73, 8.27, 27.46], [4.69, 10.64, 27.55], [2.85, 12.71, 28.6], [1.06, 8.35, 27.51], [0.73, 13.25, 43.17], [5.39, 1.77, 41.96], [5.39, 10.9, 41.96], [3.83, 9.79, 41.29], [3.83, 2.88, 41.29], [5.39, 3.91, 40.35], [5.39, 8.76, 40.35], [5.39, 13.25, 40.39], [3.83, 1.78, 39.44], [3.83, 10.89, 39.44], [3.83, 6.33, 39.79], [5.38, 9.77, 38.57], [5.39, 2.91, 38.57], [0.73, 4.0, 37.7], [0.73, 8.67, 37.71], [0.73, 13.25, 37.73], [5.39, 1.8, 36.84], [5.38, 10.87, 36.84], [5.39, 6.34, 36.84], [3.83, 9.79, 35.95], [3.83, 2.88, 35.95], [5.38, 3.96, 35.06], [5.39, 8.71, 35.07], [5.39, 13.25, 35.06], [3.83, 1.76, 34.19], [3.83, 10.9, 34.19], [3.83, 6.34, 34.2], [5.4, 9.81, 33.32], [5.38, 2.84, 33.31], [0.69, 3.99, 32.48], [0.74, 8.7, 32.45], [0.73, 13.24, 32.19], [5.37, 1.78, 31.47], [5.41, 10.83, 31.55], [5.38, 6.38, 31.51], [3.87, 9.8, 30.67], [3.76, 2.89, 30.72], [5.33, 3.84, 29.91], [5.44, 8.88, 29.7], [3.83, 6.16, 28.87], [3.84, 13.25, 43.17], [2.29, 1.77, 41.96], [2.28, 10.9, 41.96], [0.73, 9.79, 41.29], [0.73, 2.88, 41.29], [2.28, 3.91, 40.35], [2.28, 8.76, 40.35], [2.28, 13.25, 40.39], [0.73, 1.78, 39.44], [0.72, 10.89, 39.44], [0.73, 6.33, 39.79], [2.28, 9.77, 38.57], [2.28, 2.91, 38.57], [3.83, 4.0, 37.7], [3.83, 8.67, 37.71], [3.83, 13.25, 37.73], [2.28, 1.8, 36.84], [2.28, 10.87, 36.84], [2.28, 6.34, 36.84], [0.73, 9.79, 35.95], [0.73, 2.88, 35.95], [2.28, 3.96, 35.06], [2.28, 8.71, 35.07], [2.28, 13.25, 35.06], [0.71, 1.76, 34.19], [0.73, 10.9, 34.19], [0.73, 6.34, 34.18], [2.29, 9.82, 33.3], [2.27, 2.86, 33.33], [3.84, 3.99, 32.48], [3.84, 8.69, 32.44], [3.84, 13.24, 32.23], [2.26, 1.83, 31.6], [2.3, 10.87, 31.51], [2.29, 6.33, 31.51], [0.76, 9.81, 30.66], [0.73, 2.88, 30.7], [2.25, 3.86, 29.82], [2.35, 8.77, 29.87], [0.69, 6.05, 28.94]], "relaxed_positions_A": [[3.39, 5.9, 8.1], [2.05, 0.39, 7.23], [0.6, 2.09, 8.79], [1.41, 4.84, 9.1], [5.99, 6.87, 9.63], [4.62, 1.74, 10.53], [3.13, 4.05, 11.15], [4.64, 6.31, 11.76], [0.0, 1.29, 12.54], [1.57, 3.18, 13.32], [0.0, 5.45, 13.93], [4.67, 0.81, 14.54], [3.11, 2.69, 15.31], [4.65, 4.58, 16.11], [3.11, 6.84, 16.7], [1.54, 2.19, 17.29], [0.0, 4.09, 18.09], [1.57, 5.97, 18.87], [3.11, 1.33, 19.48], [4.67, 3.6, 20.09], [3.11, 5.48, 20.86], [1.54, 0.46, 21.66], [0.0, 2.72, 22.25], [1.54, 4.98, 22.84], [0.01, 6.93, 23.63], [4.7, 1.79, 24.42], [3.13, 4.18, 24.93], [4.69, 6.38, 25.69], [0.13, 1.26, 26.42], [2.16, 2.85, 27.27], [5.48, 3.77, 27.13], [5.26, 0.61, 28.76], [0.28, 12.81, 8.1], [5.16, 7.3, 7.23], [3.71, 9.01, 8.79], [4.52, 11.76, 9.1], [2.88, 13.78, 9.63], [1.51, 8.65, 10.53], [0.03, 10.96, 11.15], [1.53, 13.22, 11.76], [3.11, 8.21, 12.54], [4.67, 10.09, 13.32], [3.11, 12.36, 13.93], [1.57, 7.72, 14.54], [0.0, 9.6, 15.31], [1.54, 11.5, 16.11], [0.0, 13.76, 16.7], [4.65, 9.1, 17.29], [3.11, 11.0, 18.09], [4.67, 12.88, 18.87], [0.0, 8.24, 19.48], [1.57, 10.51, 20.09], [0.0, 12.39, 20.86], [4.65, 7.38, 21.66], [3.11, 9.64, 22.25], [4.65, 11.9, 22.84], [3.05, 13.73, 23.69], [1.6, 8.81, 24.36], [0.02, 11.07, 25.07], [1.74, 13.18, 25.83], [3.73, 8.27, 27.5], [4.68, 10.63, 27.55], [2.86, 12.69, 28.57], [1.04, 8.34, 27.55], [0.73, 13.25, 43.21], [5.39, 1.78, 42.01], [5.39, 10.9, 42.01], [3.83, 9.79, 41.34], [3.83, 2.89, 41.34], [5.39, 3.92, 40.4], [5.39, 8.77, 40.39], [5.39, 13.26, 40.44], [3.83, 1.79, 39.48], [3.83, 10.9, 39.48], [3.83, 6.34, 39.83], [5.39, 9.77, 38.62], [5.39, 2.92, 38.61], [0.73, 4.01, 37.75], [0.73, 8.68, 37.75], [0.73, 13.26, 37.78], [5.39, 1.81, 36.89], [5.38, 10.88, 36.89], [5.39, 6.34, 36.89], [3.83, 9.8, 36.0], [3.83, 2.89, 36.0], [5.38, 3.97, 35.11], [5.39, 8.72, 35.11], [5.39, 13.26, 35.11], [3.83, 1.78, 34.24], [3.84, 10.9, 34.24], [3.83, 6.35, 34.23], [5.4, 9.8, 33.35], [5.37, 2.85, 33.34], [0.69, 3.98, 32.51], [0.75, 8.71, 32.47], [0.73, 13.24, 32.28], [5.36, 1.75, 31.5], [5.41, 10.85, 31.59], [5.38, 6.39, 31.53], [3.87, 9.84, 30.7], [3.75, 2.85, 30.76], [5.32, 3.84, 29.96], [5.43, 8.88, 29.74], [3.84, 6.17, 28.89], [3.84, 13.25, 43.21], [2.29, 1.78, 42.01], [2.28, 10.9, 42.01], [0.73, 9.79, 41.34], [0.73, 2.89, 41.34], [2.28, 3.92, 40.4], [2.28, 8.77, 40.39], [2.28, 13.26, 40.44], [0.73, 1.79, 39.48], [0.72, 10.9, 39.48], [0.73, 6.34, 39.83], [2.28, 9.77, 38.62], [2.28, 2.92, 38.61], [3.83, 4.01, 37.75], [3.83, 8.68, 37.75], [3.83, 13.26, 37.78], [2.28, 1.81, 36.89], [2.28, 10.88, 36.89], [2.28, 6.34, 36.89], [0.73, 9.8, 36.0], [0.73, 2.89, 36.0], [2.28, 3.97, 35.11], [2.28, 8.72, 35.11], [2.28, 13.26, 35.11], [0.71, 1.78, 34.24], [0.73, 10.9, 34.24], [0.73, 6.35, 34.23], [2.29, 9.81, 33.34], [2.27, 2.88, 33.37], [3.83, 3.99, 32.51], [3.85, 8.71, 32.48], [3.83, 13.24, 32.29], [2.25, 1.81, 31.65], [2.31, 10.89, 31.57], [2.27, 6.33, 31.54], [0.76, 9.86, 30.69], [0.74, 2.84, 30.73], [2.26, 3.85, 29.85], [2.36, 8.78, 29.9], [0.7, 6.0, 28.91]], "largest_force_eV_per_A": 0.037}, "notes_on_the_results": {"warnings": ["The Fermi level has reached r²SCAN's own valence band, whose carriers hold it back, so the barriers are less sure. The edges are read just behind the relaxed atoms.", "The joined cell has rearranged, moving an atom of Sn in Cu₂CdSnTe₄ by 2.0 Å, and another search could end elsewhere.", "The crystals have begun to react or mix, and the values include that. These atoms have lost at least half of their shortest bonds to their own crystal, and are bonded to the other: 1 Te of Cu₂CdSnTe₄ (from Sn to In)."]}, "run_times": ["structure search with the learned potential PET-MAD and D3 (144 atoms): 271 s on 16 vCPUs (AMD EPYC).", "r²SCAN+rVV10 potentials and edges of a bulk crystal in our DFT code (8 atoms): 8 s on 16 vCPUs (AMD EPYC).", "HSE06 band edges of a bulk crystal in our DFT code (8 atoms): 22 s on 16 vCPUs (Intel Xeon).", "r²SCAN+rVV10 relaxation of a slab in our DFT code, 5 runs (64 to 144 atoms): 106 to 1,570 s each on 16 vCPUs (AMD EPYC, Intel Xeon).", "r²SCAN+rVV10 single point of a slab in our DFT code, 5 runs (64 to 144 atoms): 45 to 596 s each on 16 vCPUs (AMD EPYC, Intel Xeon)."]}